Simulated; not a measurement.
{"series": "Pairs of S on a site of Si with a defect on a site of Si in silicon, at the charge +1", "what_changes": "the partner", "about": "These values are gathered from the members' own records, and the series may have further members that aren't given here. A pair of members is compared in the methods that have both. The methods disagree on it if two put it in opposite orders, each by more than any stated margin, and it's otherwise too close to tell if one is within that margin. Signs are counted likewise. A percentage is null where the mean size is within the margin. Agreement between methods doesn't show that they're right.", "quantities": [{"quantity": "the relaxation volume with the Fermi level tied to the conduction band's edge, in Å³", "methods_and_checks": ["Plane-wave PAW DFT, from supercells' stresses, with each method on its own lattice. Against measurements, and as a share of their mean size, HSE06 missed the volumes of 12 dopants in Si, Ge, GaAs and diamond by 20% on average, the pressure shifts of 16 levels in Si, Ge, GaAs and InP by 19%, and the traceless dipoles of 6 defects in Si and diamond by 26%, with every clear sign right. Most of those levels' shifts are largely the band's own. No other host was checked, and so no oxide or nitride."], "members": [{"member": "Al on a site of Si", "HSE06": 0.7, "DD-r²SCAN": 0.9, "r²SCAN": 1.0}, {"member": "As on a site of Si", "HSE06": 0.6, "DD-r²SCAN": 0.8, "r²SCAN": 0.9}, {"member": "Au on a site of Si", "HSE06": 0.4, "DD-r²SCAN": 0.5, "r²SCAN": 0.5}, {"member": "B on a site of Si", "HSE06": -14.4, "DD-r²SCAN": -14.0, "r²SCAN": -14.1}, {"member": "Bi on a site of Si", "HSE06": 9.9, "DD-r²SCAN": 10.7, "r²SCAN": 10.8}, {"member": "C on a site of Si", "HSE06": -19.4, "DD-r²SCAN": -19.2, "r²SCAN": -19.3}, {"member": "Ga on a site of Si", "HSE06": 0.1, "DD-r²SCAN": -0.2, "r²SCAN": -0.2}, {"member": "In on a site of Si", "HSE06": 7.7, "DD-r²SCAN": 7.8, "r²SCAN": 7.9}, {"member": "N on a site of Si", "HSE06": -23.8, "DD-r²SCAN": -23.5, "r²SCAN": -23.5}, {"member": "Pt on a site of Si", "HSE06": -7.1, "DD-r²SCAN": -6.7, "r²SCAN": -6.6}, {"member": "S on a site of Si", "HSE06": -3.3, "DD-r²SCAN": -2.9, "r²SCAN": -2.9}, {"member": "Sb on a site of Si", "HSE06": 7.4, "DD-r²SCAN": 8.1, "r²SCAN": 8.2}, {"member": "Se on a site of Si", "HSE06": 1.9, "DD-r²SCAN": 2.2, "r²SCAN": 2.3}, {"member": "Sn on a site of Si", "HSE06": 7.9, "DD-r²SCAN": 8.3, "r²SCAN": 8.4}, {"member": "Te on a site of Si", "HSE06": 8.9, "DD-r²SCAN": 9.5, "r²SCAN": 9.6}, {"member": "Zn on a site of Si", "HSE06": -0.8, "DD-r²SCAN": -1.5, "r²SCAN": -1.8}, {"member": "a vacancy of Si", "HSE06": -18.4, "DD-r²SCAN": -17.3, "r²SCAN": -17.0}], "agreement": {"margin": 0.7, "all methods": {"on_each_member's_sign": {"agree": 13, "disagree": 0, "too_close_to_tell": 4}, "on_each_pair's_order": {"agree": 127, "disagree": 0, "too_close_to_tell": 9}}, "DD-r²SCAN against HSE06": {"on_each_member's_sign": {"agree": 13, "disagree": 0, "too_close_to_tell": 4}, "on_each_pair's_order": {"agree": 127, "disagree": 0, "too_close_to_tell": 9}, "mean_difference": 0.306, "mean_absolute_difference_as_percent_of_the_mean_size": 5.4, "mean_absolute_difference_in_changes_between_members_as_percent_of_their_mean_size": 3.7}, "r²SCAN against HSE06": {"on_each_member's_sign": {"agree": 13, "disagree": 0, "too_close_to_tell": 4}, "on_each_pair's_order": {"agree": 127, "disagree": 0, "too_close_to_tell": 9}, "mean_difference": 0.347, "mean_absolute_difference_as_percent_of_the_mean_size": 6.4, "mean_absolute_difference_in_changes_between_members_as_percent_of_their_mean_size": 4.5}}}]}